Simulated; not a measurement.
{"reaction": "RhCl(PF3)2 + CH3 → Rh(PF3)2 + CH3Cl", "what": "Abstraction in the gas: CH3 takes Cl from Rh.", "about": "One reaction of two uncharged molecules in the gas. The first is a precursor for atomic layer or chemical vapour deposition, a fragment of one or the product of its earlier exchanges, and the other a co-reactant, etchant, by-product or radical that it may meet. Such reactions run where doses overlap, and are only analogues of those on a surface. The reaction was listed by rule, so the same pair may react faster in another way, and its molecules may never have been made. Each is taken as a monomer, though some, such as BH3 and many of Al's, dimerise. Formulas show which atoms are joined, and no multiple bonds.", "method": {"program": "PySCF 2.15.1, in Gaussian basis sets with density fitting. Elements beyond Kr have scalar-relativistic core potentials, and lighter ones no relativity.", "search": "The learned potential OrbMol-v2 searched each molecule's shapes, conformers and spins. It sought the path from random guesses with the bonds half made, and by drawing the free molecules together, and followed each saddle down on both sides. Isomers of one complex are taken to interconvert freely.", "structures": "The lowest few forms of each molecule and the lowest path's saddles were relaxed in ωB97X-D3(BJ), in def2-TZVP with def2-SVP on C and H. So were that path's intermediates, and the reactants' complex and the deepest one where the potential binds them by over 34 kJ/mol, in one whole spin. That functional also gave the harmonic vibrations (by finite differences), the dipoles, the Mayer bond orders and the Hirshfeld charges, whose free atoms are spherical, spin-restricted Hartree–Fock ones.", "energies": "Single points on those structures in def2-TZVPD, with no counterpoise correction. ωB97M-V is the main method, and each molecule has the spin that is lowest in it. Open shells are unrestricted, and so is a singlet saddle, pair's complex or molecule with a partly filled d shell, where ωB97X-D3(BJ) finds that lower. Those states were tested for stability only in that functional, from which the others start. The d⁰ molecules of Cr, Ru and Os were tested too, unless a doubt says otherwise, but are taken as open shells only where all four functionals prefer that by 8 kJ/mol or more, since exact exchange favours it. Other singlet molecules are restricted and untested. r²SCAN has no exact exchange, and usually puts barriers too low. Spin–orbit coupling is left out, but for the levels of free O, OH and halogen atoms, which are from separate first-order PBE0 runs in our DFT code.", "CCSD(T)": "On restricted Hartree–Fock orbitals with a frozen core, in def2-TZVPP, plus MP2's change on going to def2-QZVPP. It isn't extrapolated to a complete basis. Transition metals' outer s and p shells, and the d shells of Ga to Br and In to I, are correlated in these valence bases with no counterpoise correction, which overbinds their saddles and complexes (by up to 26 kJ/mol, or 39%, in a few tests in MP2).", "thermal_terms": "Ideal gases at 1 bar, of rigid rotors with unscaled harmonic vibrations, each in one conformer. The entropy of modes under about 100 cm⁻¹ is damped by Grimme's formula. All the methods share these terms.", "rates": "Transition-state theory from the free reactants over each saddle, with Eckart's tunnelling. That is in series with their meeting, as hard spheres 5 Å across, and with the products' parting, by detailed balance with such a meeting (or for a single product, with its falling apart at kT/h). They're forward rates, in the limit of high pressure, with any complex in a steady state. An error of 10 kJ/mol changes one eightfold at 300 °C. The shared entropies' error can be tenfold too, and isn't in the spread."}, "known_errors": ["Against measurements on small molecules, ωB97M-V missed three of our five marks. Its reaction enthalpies are off by 7 kJ/mol on average (8%) in 27 cases with no transition metal, which passed, and by 20 (24%) in 14 with one, which missed. Its 16 rates of abstraction are off threefold on average, which passed. Its 12 other rates are off twentyfold, and their changes between like cases by 106%, which missed. The worst are its only two of transition metals: Ti(NMe2)4 with NH3 is ten million times too slow, for no known reason, and Fe(CO)4 with H2, which changes spin, 20,000 times too fast. Its 20 activation energies are off by 7 kJ/mol (42%), which missed. In that order CCSD(T), which lacks that Ti case, is off by 6%, 16%, elevenfold, eightfold and 21%. Four more cases have no calculated rate. Nearly all the rates are of silanes and germanes, and none is of Mo, W, Ru, Rh or Ir, nor of an exchange between centres, a silylation, an addition to an oxo or a transfer of O.", "In 47 random cases with a rate, most of them small, a separate search from other random starts gave one over ten times higher in 1 (2%), by 300,000 times, and over ten times lower in 2.", "DFT refines only the potential's lowest saddle for a stage, unless that fails. "], "molecules": {"RhCl(PF3)2": {"spin": "singlet", "reacting_bonds": ["Rh–Cl 2.26 Å, order 0.86"], "charges_e": ["Rh +0.13"], "dipole_D": 2.99, "symmetry_number": 1}, "CH3": {"spin": "doublet", "dipole_D": 0.0, "symmetry_number": 6}, "Rh(PF3)2": {"spin": "doublet", "charges_e": ["Rh +0.07"], "dipole_D": 3.05, "symmetry_number": 2}, "CH3Cl": {"spin": "singlet", "reacting_bonds": ["C–Cl 1.77 Å, order 0.97"], "charges_e": ["C -0.08"], "dipole_D": 1.95, "symmetry_number": 3}}, "reaction_enthalpy_at_298_K_kJ_mol": {"ωB97M-V": -2.2, "PW6B95-D3(BJ)": -4.2, "PBE0-D3(BJ)": 2.5, "r²SCAN-D4": 37.7, "CCSD(T)": 21.5, "range": "41.9 kJ/mol, 308% of their mean size", "signs": "differ"}, "of_which_zero_point_kJ_mol": 15.0, "reaction_entropy_at_298_K_J_mol_K": 14.9, "ωB97M-V_reaction_free_energy_at_1_bar_kJ_mol": {"100 °C": -8.0, "200 °C": -9.5, "300 °C": -10.9, "400 °C": -12.1}, "paths": [{"whole_spin": "doublet", "tries": 264, "path": "The lowest that one search found. A lower one may exist.", "another_search": "Those tries were in two searches, and the other's path is 2.6 powers of ten slower at 300 °C in ωB97M-V.", "stages": [{"saddle_between": "the reactants' complex and the products' complex, by descents in DFT", "imaginary_mode_cm-1": "640i", "enthalpy_over_the_free_reactants_at_298_K_kJ_mol": {"ωB97M-V": 22.1, "PW6B95-D3(BJ)": 13.5, "PBE0-D3(BJ)": 15.7, "r²SCAN-D4": 22.6, "range": "9.1 kJ/mol, 49% of their mean size", "signs": "agree"}, "of_which_zero_point_kJ_mol": 12.2, "entropy_at_298_K_J_mol_K": -134.1, "parting": ["Rh–Cl 2.35 Å, order 0.55"], "forming": ["C–Cl 2.08 Å, order 0.60"], "other_bonds_between_the_two": ["Rh–C 2.39 Å, order 0.36"], "charge_on_the_first_reactants_atoms_e": -0.12, "spin_on_them": 0.79, "structure_Å": "Rh 0.00 0.00 0.00; Cl 0.57 2.20 0.58; F 0.70 -2.26 2.19; P -0.31 -1.13 1.81; F -0.36 -0.40 3.19; F -1.62 -1.99 1.97; F -2.15 -1.93 -1.40; P -0.62 -1.63 -1.24; F -0.24 -1.64 -2.77; F -0.17 -3.09 -0.90; C 0.84 1.73 -1.42; H -0.10 1.95 -1.95; H 1.58 2.53 -1.53; H 1.30 0.77 -1.70"}], "lowest_complexes_found": [{"what": "the reactants' complex", "enthalpy_over_the_free_reactants_at_298_K_kJ_mol": {"ωB97M-V": -117.6, "PW6B95-D3(BJ)": -108.4, "PBE0-D3(BJ)": -109.1, "r²SCAN-D4": -94.2, "range": "23.4 kJ/mol, 22% of their mean size", "signs": "agree"}, "entropy_at_298_K_J_mol_K": -143.1, "parting": ["Rh–Cl 2.33 Å, order 0.78"], "forming": ["C–Cl 3.11 Å, order 0.00"], "other_bonds_between_the_two": ["Rh–C 2.08 Å, order 0.92"], "charge_on_the_first_reactants_atoms_e": 0.13, "spin_on_them": 0.97}]}], "rates": {"°C": [100, 200, 300, 400], "log10_rate_constant_cm3_per_molecule_and_s": {"ωB97M-V": [-16.5, -15.8, -15.3, -14.9], "PW6B95-D3(BJ)": [-15.2, -14.8, -14.5, -14.2], "PBE0-D3(BJ)": [-15.6, -15.0, -14.7, -14.4], "r²SCAN-D4": [-16.7, -15.9, -15.4, -15.0], "range": [1.5, 1.1, 0.9, 0.8]}, "ωB97M-V_log10_chance_per_collision": [-7.2, -6.6, -6.1, -5.8], "ωB97M-V_limited_at_300_°C_by": "a saddle", "ωB97M-V_tunnelling_factor_at_the_highest_saddle": [1.3, 1.2, 1.1, 1.1]}, "run_times": ["search over shapes, conformers and spins, with the learned potential OrbMol-v2, 4 runs (4 to 10 atoms): 13 to 20 s each on 4 vCPUs (AMD EPYC, Intel Xeon).", "ωB97X-D3(BJ) relaxations and vibrations, and single points in four functionals, in PySCF, 2 runs (9 to 10 atoms): 1,145 to 1,721 s each on 16 vCPUs (AMD EPYC).", "ωB97X-D3(BJ) relaxations and vibrations, and single points in four functionals, in PySCF, 2 runs (4 to 5 atoms): 17 to 38 s each on 4 vCPUs (AMD EPYC).", "search for a reaction's path, with the learned potential OrbMol-v2, 2 runs (14 atoms): 341 to 411 s each on 16 vCPUs (AMD EPYC).", "ωB97X-D3(BJ) saddle search and vibrations, and single points in four functionals, in PySCF, 2 runs (14 atoms): 5,838 to 6,387 s each on 16 vCPUs (AMD EPYC).", "ωB97X-D3(BJ) relaxation of a complex, its vibrations, and single points in four functionals, in PySCF, 2 runs (14 atoms): 3,682 to 4,240 s each on 16 vCPUs (AMD EPYC).", "CCSD(T) in a triple-zeta basis, and MP2 in that and a quadruple-zeta one, in PySCF, 2 runs (9 to 10 atoms): 4,893 to 11,362 s each on 32 vCPUs (AMD EPYC, Intel Xeon).", "CCSD(T) in a triple-zeta basis, and MP2 in that and a quadruple-zeta one, in PySCF, 2 runs (4 to 5 atoms): 11 to 18 s each on 4 vCPUs (AMD EPYC)."]}